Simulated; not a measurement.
{"formula": "NaUO2(AsO4)", "space_group": "P-1", "property": "Bader charges", "method": {"name": "r²SCAN, with Bader's analysis of the density", "program": "our DFT code", "known_error": "In our tests on over 100 crystals, our DFT code's and VASP's mean charges of an element differed by 0.01 e in the median, and by about 0.3 e at most, in perchlorates, where our DFT code's match a calculation with all the electrons."}, "notes": ["Sites are numbered by element in the order of the structure's list, and are given only where an element's atoms differ by 0.05 e or more.", "A Bader charge is not an oxidation state: in a salt it's usually smaller, and in an alloy it also counts how the atoms share the space.", "Our own script averages the atoms' charges, and gives any maximum of the density on a bond between two like atoms of a non-metal or metalloid to those atoms.", "The values leave out spin–orbit coupling.", "The remaining notes are on the crystal's structure and ground state.", "Where empty 5f levels set the gap, that in r²SCAN can be far narrower than a hybrid functional's, and we haven't tested it against measurement.", "With spin–orbit coupling a gap in r²SCAN is usually too narrow, so it needn't be nearer the real one than the gap without."], "values": {"mean_charges_e": {"Na": 0.91, "U": 3.09, "As": 2.87, "O": -1.14}, "charges_of_unlike_sites_e": {"O1": -0.96, "O2": -0.98, "O3": -1.24, "O4": -1.23, "O5": -1.24, "O6": -1.22}, "mean_basin_volumes_Å3": {"Na": 8.9, "U": 15.0, "As": 8.0, "O": 17.9}}, "structure": {"cell": {"a": 5.377, "b": 5.748, "c": 9.693, "alpha": 92.5, "beta": 98.39, "gamma": 103.12}, "sites": [["Na", "2i", 0.0785, 0.4779, 0.7942], ["U", "1a", 0, 0, 0], ["U", "1h", 0.5, 0.5, 0.5], ["As", "2i", 0.4407, 0.026, 0.7366], ["O", "2i", 0.1873, 0.4368, 0.3929], ["O", "2i", 0.1806, 0.3094, 0.018], ["O", "2i", 0.2547, 0.8984, 0.8528], ["O", "2i", 0.2477, 0.885, 0.1835], ["O", "2i", 0.3407, 0.2638, 0.6745], ["O", "2i", 0.4035, 0.8104, 0.608]], "relaxed_in": "r²SCAN", "starting_structure": "a guess, made by putting other elements into another crystal's structure, and relaxing or resizing it with learned potentials"}, "ground_state": {"method": "r²SCAN", "program": "our DFT code", "energy_above_hull_meV_per_atom": 0, "magnetic_order": "none"}, "notes_on_the_results": {"notes": ["The basins leave out 3% of the cell, where the density is under 0.001 electrons per bohr³."]}, "run_times": {"this_property": ["Our DFT code, r²SCAN single point with Bader charges (18 atoms, 140 k-points): 19 s on 16 vCPUs (Intel Xeon)."]}}